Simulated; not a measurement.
{"series": "Paramagnetic pairs with Ge on a site of Y in bixbyite Y₂O₃, at the charge +2", "what_changes": "its partner (a small v is a vacancy)", "about": "These values are gathered from the members' own records, and the series may have further members that aren't given here. A pair of members is compared in the methods that have both. The methods disagree on it if two put it in opposite orders, each by more than any stated margin, and it's otherwise too close to tell if one is within that margin. Signs are counted likewise. A percentage is null where the mean size is within the margin. Agreement between methods doesn't show that they're right.", "quantities": [{"quantity": "the principal hyperfine coupling of ¹⁷O, for the shell and along the axis where it's largest in HSE06, in MHz", "methods_and_checks": ["These are calculated by DFT in VASP, in HSE06, a dielectric-dependent PBE0, r²SCAN and PBEsol, all at HSE06's static structure, with no spin–orbit coupling. Even in the hybrids, a small isotropic part can be off by tens of per cent or more for that reason, as each record's tests on radicals show. Each cell has one k-point. For the same spin density a coupling goes as 1/S. Against measured couplings, HSE06's median error in size was 7% for nuclei other than transition-metal guests' own, which passed our check, and 39% for those, which missed it: d³ and d⁵ ions were too small, and the d⁷ and d⁸ ions of Co, Ni and Cu too large."], "members": [{"member": "Ca_Y, S = 1", "note": "on site 1 of Y's 2 kinds (6 O at a mean 2.28 Å in the crystal) and site 2 of Y's 2 kinds (6 O at a mean 2.28 Å in the crystal)", "HSE06": -146.0, "DD-PBE0": -148.0, "r²SCAN": -161.0, "PBEsol": -106.0}, {"member": "O_i, S = 1/2", "note": "on site 2 of Y's 2 kinds (6 O at a mean 2.28 Å in the crystal)", "HSE06": -288.0, "DD-PBE0": -292.0, "r²SCAN": -303.0, "PBEsol": -194.0}], "agreement": {"margin": 1.0, "all methods": {"on_each_member's_sign": {"agree": 2, "disagree": 0}, "on_each_pair's_order": {"agree": 1, "disagree": 0}}, "DD-PBE0 against HSE06": {"on_each_member's_sign": {"agree": 2, "disagree": 0}, "on_each_pair's_order": {"agree": 1, "disagree": 0}, "mean_difference": -3.0, "mean_absolute_difference_as_percent_of_the_mean_size": 1.4, "mean_absolute_difference_in_changes_between_members_as_percent_of_their_mean_size": 1.4}, "r²SCAN against HSE06": {"on_each_member's_sign": {"agree": 2, "disagree": 0}, "on_each_pair's_order": {"agree": 1, "disagree": 0}, "mean_difference": -15.0, "mean_absolute_difference_as_percent_of_the_mean_size": 6.9, "mean_absolute_difference_in_changes_between_members_as_percent_of_their_mean_size": 0.0}, "PBEsol against HSE06": {"on_each_member's_sign": {"agree": 2, "disagree": 0}, "on_each_pair's_order": {"agree": 1, "disagree": 0}, "mean_difference": 67.0, "mean_absolute_difference_as_percent_of_the_mean_size": 30.9, "mean_absolute_difference_in_changes_between_members_as_percent_of_their_mean_size": 38.0}}}, {"quantity": "the principal hyperfine coupling of ⁸⁹Y, for the shell and along the axis where it's largest in HSE06, in MHz", "methods_and_checks": ["These are calculated by DFT in VASP, in HSE06, a dielectric-dependent PBE0, r²SCAN and PBEsol, all at HSE06's static structure, with no spin–orbit coupling. Even in the hybrids, a small isotropic part can be off by tens of per cent or more for that reason, as each record's tests on radicals show. Each cell has one k-point. For the same spin density a coupling goes as 1/S. Against measured couplings, HSE06's median error in size was 7% for nuclei other than transition-metal guests' own, which passed our check, and 39% for those, which missed it: d³ and d⁵ ions were too small, and the d⁷ and d⁸ ions of Co, Ni and Cu too large."], "members": [{"member": "Ca_Y, S = 1", "note": "on site 1 of Y's 2 kinds (6 O at a mean 2.28 Å in the crystal) and site 2 of Y's 2 kinds (6 O at a mean 2.28 Å in the crystal)", "HSE06": 4.34, "DD-PBE0": 4.36, "r²SCAN": 4.38, "PBEsol": 3.53}, {"member": "O_i, S = 1/2", "note": "on site 2 of Y's 2 kinds (6 O at a mean 2.28 Å in the crystal)", "HSE06": 6.13, "DD-PBE0": 6.27, "r²SCAN": 5.82, "PBEsol": 3.9}], "agreement": {"margin": 1.0, "all methods": {"on_each_member's_sign": {"agree": 2, "disagree": 0}, "on_each_pair's_order": {"agree": 0, "disagree": 0, "too_close_to_tell": 1}}, "DD-PBE0 against HSE06": {"on_each_member's_sign": {"agree": 2, "disagree": 0}, "on_each_pair's_order": {"agree": 1, "disagree": 0}, "mean_difference": 0.08, "mean_absolute_difference_as_percent_of_the_mean_size": 1.5, "mean_absolute_difference_in_changes_between_members_as_percent_of_their_mean_size": 6.7}, "r²SCAN against HSE06": {"on_each_member's_sign": {"agree": 2, "disagree": 0}, "on_each_pair's_order": {"agree": 1, "disagree": 0}, "mean_difference": -0.135, "mean_absolute_difference_as_percent_of_the_mean_size": 3.3, "mean_absolute_difference_in_changes_between_members_as_percent_of_their_mean_size": 19.6}, "PBEsol against HSE06": {"on_each_member's_sign": {"agree": 2, "disagree": 0}, "on_each_pair's_order": {"agree": 0, "disagree": 0, "too_close_to_tell": 1}, "mean_difference": -1.52, "mean_absolute_difference_as_percent_of_the_mean_size": 29.0, "mean_absolute_difference_in_changes_between_members_as_percent_of_their_mean_size": 79.3}}}]}